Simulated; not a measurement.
{"material": "I-42m Cu₂HgSiTe₄(001) on Fm-3m Mg₂Ge(110)", "family": "junctions of semiconductors and insulators", "design": {"substrate": "Mg2Ge", "film": "Cu2HgSiTe4", "fit": 1}, "method": "One abrupt interface between two stoichiometric slabs in vacuum, at 0 K, with the film strained to the substrate. Indices are on the axes of each space group's standard setting. Each crystal was relaxed beforehand in r²SCAN+rVV10 in VASP. The learned potential PET-MAD ranked its faces and endings, and with D3 chose the arrangement, and but for magnetic metals and some other magnets set the film's thinning and inner displacements and each slab's far face, which DFT holds as they are. r²SCAN+rVV10 in our DFT code (PAW, 480 eV, dipole correction) relaxed up to 6 Å on each side of the interface, and the same atoms of each slab alone, for up to three pairs of endings. The values are those of the pair with the highest work of separation less the cost of its two cuts, which is the potential's less what the bare slabs gain in DFT. Band edges are those of the unstrained bulk crystals in HSE06, plus any spin–orbit shift from r²SCAN in VASP, lined up by the atoms' potentials in each slab's middle, and followed to the interface along any field there.", "check_against_measurements": {"summary": "The valence offsets were compared with published measurements on 103 pairs, whatever face was measured, and the conduction offsets on 40, many of them derived from measured gaps. They were 0.91 and 0.93 eV off (root mean square). Half of the valence offsets were within 0.38 eV, but 19 missed by over 1 eV, and the worst by 3.9 eV. Sorted afterwards, those with a face that is said to be made neutral by a partly filled plane, or with a warning of a field, did no better than predicting no change, and those with a gap of over 6 eV were about 1.2 eV off. The work and the dipole are unchecked. About a fifth of the library was added after this comparison: most of its magnets, ordered alloys and semimetals, every crystal of over 24 atoms, and those with Pr, Nd or a noble gas.", "properties": {"valence offset": {"bar": "missed, with a mean error in a change of 0.92 eV, against a bar of 0.35 and 1.76 for predicting no change", "least_change_taken_as_resolved": "0.95 eV"}, "conduction offset": {"bar": "missed, with a mean error in a change of 0.70 eV, against a bar of 0.35 and 1.42 for predicting no change", "least_change_taken_as_resolved": "0.95 eV"}}}, "warnings": ["Spin–orbit coupling may close or invert Cu₂HgSiTe₄'s gap, which these edges don't allow for, so they may be out by a few tenths of an eV.", "Nothing tests how far the two crystals would react in time, or whether this interface could be grown. Other faces, endings or oxygen contents can give very different values."], "caution": "Some of these results are doubtful; see the notes after them.", "substrate": {"formula": "Mg2Ge", "space_group": "Fm-3m", "lattice_lengths_A": [6.343, 6.343, 6.343], "face": "(110)", "cells_in_the_ending": 1, "outer_planes_before_relaxing": "Mg₂Ge, Mg₂Ge at 2.2 Å", "on_the_relaxed_bare_face": "each element's outermost atom lies at a depth of 0.0 Å for Ge and 0.1 Å for Mg", "hse06_gap_eV": 0.42, "r2scan_rvv10_gap_without_spin_orbit_coupling_eV": 0.39, "spin_orbit_coupling_included": true, "bare_ionisation_energy_eV": 4.12, "bare_electron_affinity_eV": 3.7}, "film": {"formula": "Cu2HgSiTe4", "space_group": "I-42m", "lattice_lengths_A": [6.121, 6.121, 11.793], "face": "(001)", "cells_in_the_ending": 1, "outer_planes_before_relaxing": "Cu, Te₂ at 1.4 Å, HgSi at 2.9 Å (the cut goes through a plane of Cu₂, and leaves it partly filled, with Cu)", "on_the_relaxed_bare_face": "each element's outermost atom lies at a depth of 0.0 Å for Cu, 0.0 Å for Te, 1.4 Å for Hg and 1.7 Å for Si", "note": "The lattice lengths are the unstrained crystal's, and the bare levels the strained film's.", "hse06_gap_eV": 0.69, "r2scan_rvv10_gap_without_spin_orbit_coupling_eV": 0.3, "spin_orbit_coupling_included": true, "bare_ionisation_energy_eV": 4.9, "bare_electron_affinity_eV": 4.2}, "fit": "3 cells of Cu₂HgSiTe₄(001) on 4 of Mg₂Ge(110), with [1-10] along [1-10], in 113.8 Å² and 216 atoms; the film is strained by +3.6% and −2.3% in the plane and −0.9% along its normal", "values": {"valence_offset_eV": -0.49, "conduction_offset_eV": -0.22, "work_of_separation_J_per_m2": 0.7, "shortest_distance_across_A": 2.36, "interface_dipole_eV": 0.29, "alignment": "staggered (type II), with the lower conduction edge in Cu₂HgSiTe₄ and the higher valence edge in Mg₂Ge"}, "standard_errors": {"valence_offset_eV": 0.2, "conduction_offset_eV": 0.2, "interface_dipole_eV": 0.2}, "definitions": {"valence_offset_eV": "The film's valence edge less the substrate's.", "conduction_offset_eV": "The film's conduction edge less the substrate's.", "work_of_separation_J_per_m2": "The energy to part the interface into two relaxed slabs, with the film still strained.", "shortest_distance_across_A": "The shortest distance between an atom of the substrate and one of the film.", "interface_dipole_eV": "How far joining raises the film's levels against the substrate's, from where a common vacuum level puts them.", "standard_errors": "Rough allowances for tied endings, a field in a slab, charge in r²SCAN's bands or a semimetal's gap on the k-mesh. They aren't statistical, and leave out the method's own error."}, "search": ["the learned potential PET-MAD, with D3's dispersion, relaxed 32 placings, and has a work of separation of 0.79 J/m² for this one", "Mg₂Ge ends, before relaxing and in one cell of its face, in Mg₂Ge, Mg₂Ge at 2.2 Å", "Cu₂HgSiTe₄ ends, before relaxing and in one cell of its face, in Cu, Te₂ at 1.4 Å, HgSi at 2.9 Å (the cut goes through a plane of Cu₂, and leaves it partly filled, with Cu)"], "other_endings": [], "bonding": "shortest distance across 2.36 Å (Cu–Ge, the film's atom first); contacts within 1.17 times their covalent radii and 0.7 Å of both atoms' shortest: Cu–Ge 2.6 per nm² at 2.36–2.41 Å, Cu–Mg 3.5 per nm² at 2.62–2.81 Å, Te–Mg 6.2 per nm² at 2.89–3.18 Å", "structure": {"cell_A": [[-8.97, 0.0, 0.0], [-4.485, -12.685, 0.0], [0.0, 0.0, 57.6]], "symbols": "Mg Mg Ge Mg Mg Ge Mg Mg Ge Mg Mg Ge Mg Mg Ge Mg Mg Ge Mg Mg Ge Mg Mg Ge Mg Mg Ge Mg Mg Ge Mg Mg Ge Mg Mg Ge Mg Mg Ge Mg Mg Ge Mg Mg Ge Mg Mg Ge Mg Mg Ge Mg Mg Ge Mg Mg Ge Mg Mg Ge Mg Mg Ge Mg Mg Ge Mg Mg Ge Mg Mg Ge Mg Mg Ge Mg Mg Ge Mg Mg Ge Mg Mg Ge Mg Mg Ge Mg Mg Ge Mg Mg Ge Mg Mg Ge Mg Mg Ge Mg Mg Ge Mg Mg Ge Mg Mg Ge Mg Mg Ge Mg Mg Ge Mg Mg Ge Mg Mg Ge Cu Te Te Hg Si Te Te Cu Cu Te Te Hg Si Te Te Cu Cu Te Te Hg Si Te Te Cu Cu Te Te Hg Si Te Te Cu Cu Te Te Hg Si Te Te Cu Cu Te Te Hg Si Te Te Cu Cu Te Te Hg Si Te Te Cu Cu Te Te Hg Si Te Te Cu Cu Te Te Hg Si Te Te Cu Cu Te Te Hg Si Te Te Cu Cu Te Te Hg Si Te Te Cu Cu Te Te Hg Si Te Te Cu", "substrate_atoms": 120, "positions_from_the_learned_potential_A": [[-8.97, -1.71, 7.08], [-8.97, -4.63, 7.08], [-6.73, -3.17, 6.98], [-6.73, -4.73, 9.23], [-6.73, -1.61, 9.23], [-8.97, -6.34, 9.2], [-8.97, -1.59, 11.5], [-8.97, -4.76, 11.5], [-6.73, -3.17, 11.5], [-6.73, -4.76, 13.74], [-6.73, -1.59, 13.74], [-8.97, -6.34, 13.74], [-8.97, -1.59, 15.98], [-8.97, -4.76, 15.98], [-6.73, -3.17, 15.98], [-6.73, -4.76, 18.22], [-6.73, -1.59, 18.22], [-8.97, -6.34, 18.22], [-8.97, -1.59, 20.47], [-8.97, -4.76, 20.47], [-6.73, -3.17, 20.47], [-6.72, -4.75, 22.73], [-6.73, -1.59, 22.74], [-8.97, -6.34, 22.65], [-8.98, -1.6, 25.01], [-8.99, -4.8, 24.94], [-6.73, -3.15, 25.01], [-6.88, -4.88, 27.21], [-6.59, -1.43, 27.12], [-9.04, -6.43, 27.05], [-4.48, -1.71, 7.08], [-4.48, -4.63, 7.08], [-2.24, -3.17, 6.98], [-2.24, -4.73, 9.23], [-2.24, -1.61, 9.23], [-4.48, -6.34, 9.2], [-4.48, -1.59, 11.5], [-4.48, -4.76, 11.5], [-2.24, -3.17, 11.5], [-2.24, -4.76, 13.74], [-2.24, -1.59, 13.74], [-4.48, -6.34, 13.74], [-4.48, -1.59, 15.98], [-4.48, -4.76, 15.98], [-2.24, -3.17, 15.98], [-2.24, -4.76, 18.22], [-2.24, -1.59, 18.22], [-4.48, -6.34, 18.22], [-4.48, -1.59, 20.47], [-4.48, -4.76, 20.47], [-2.24, -3.17, 20.47], [-2.25, -4.76, 22.74], [-2.23, -1.59, 22.72], [-4.49, -6.33, 22.68], [-4.43, -1.56, 24.91], [-4.5, -4.73, 24.99], [-2.24, -3.14, 25.04], [-2.21, -4.89, 27.16], [-2.27, -1.49, 27.38], [-4.6, -6.31, 27.09], [-8.97, -8.06, 7.08], [-8.97, -10.97, 7.08], [-6.73, -9.51, 6.98], [-6.73, -11.07, 9.23], [-6.73, -7.95, 9.23], [-8.97, -12.68, 9.2], [-8.97, -7.93, 11.5], [-8.97, -11.1, 11.5], [-6.73, -9.51, 11.5], [-6.73, -11.1, 13.74], [-6.73, -7.93, 13.74], [-4.48, 0.0, 13.74], [-8.97, -7.93, 15.98], [-8.97, -11.1, 15.98], [-6.73, -9.51, 15.98], [-6.73, -11.1, 18.22], [-6.73, -7.93, 18.22], [-8.97, -12.68, 18.22], [-8.97, -7.93, 20.47], [-8.97, -11.1, 20.47], [-6.73, -9.51, 20.47], [-6.71, -11.12, 22.71], [-6.72, -7.93, 22.71], [-4.48, -0.0, 22.66], [-8.97, -7.94, 24.9], [-8.97, -11.04, 24.86], [-6.7, -9.54, 24.95], [-6.62, -11.09, 27.2], [-6.8, -7.83, 27.17], [-8.91, -12.55, 26.97], [-4.48, -8.06, 7.08], [-4.48, -10.97, 7.08], [-11.21, -9.51, 6.98], [-11.21, -11.07, 9.23], [-11.21, -7.95, 9.23], [-13.45, -12.68, 9.2], [-4.48, -7.93, 11.5], [-4.48, -11.1, 11.5], [-11.21, -9.51, 11.5], [-11.21, -11.1, 13.74], [-11.21, -7.93, 13.74], [0.0, 0.0, 13.74], [-4.48, -7.93, 15.98], [-4.48, -11.1, 15.98], [-11.21, -9.51, 15.98], [-11.21, -11.1, 18.22], [-11.21, -7.93, 18.22], [-4.48, -12.68, 18.22], [-4.48, -7.93, 20.47], [-4.48, -11.1, 20.47], [-11.21, -9.51, 20.47], [-11.23, -11.12, 22.7], [-11.23, -7.92, 22.72], [-8.97, -0.02, 22.69], [-4.53, -7.92, 24.94], [-4.45, -11.15, 24.95], [-11.25, -9.55, 24.96], [-11.18, -11.05, 27.4], [-11.25, -7.83, 27.0], [-8.94, -0.02, 27.22], [-7.04, -6.77, 50.62], [-9.1, -2.33, 50.61], [-9.46, -7.0, 50.61], [-9.28, -4.66, 49.02], [-4.8, -4.67, 48.94], [-2.74, -4.65, 47.42], [-6.85, -4.66, 47.41], [-2.56, -6.77, 45.99], [-2.56, -2.55, 46.02], [-9.28, -6.61, 44.74], [-9.3, -2.72, 44.75], [-4.79, -4.67, 43.08], [-9.28, -4.66, 43.12], [-7.24, -4.67, 41.58], [-2.35, -4.65, 41.57], [-7.05, -6.77, 40.15], [-7.05, -2.55, 40.17], [-9.28, -2.38, 38.9], [-9.3, -6.95, 38.9], [-9.27, -4.67, 37.24], [-4.8, -4.66, 37.27], [-2.76, -4.67, 35.73], [-6.83, -4.65, 35.72], [-2.56, -6.77, 34.3], [-2.56, -2.55, 34.33], [-9.28, -6.61, 32.92], [-9.3, -2.74, 33.13], [-5.11, -4.62, 31.34], [-9.39, -4.57, 31.38], [-7.48, -3.88, 29.82], [-2.52, -4.36, 29.96], [-8.52, -1.6, 28.98], [-11.53, -11.0, 50.62], [-4.62, -6.56, 50.61], [-4.98, -11.23, 50.61], [-4.8, -8.89, 49.02], [-9.28, -8.9, 48.94], [-7.23, -8.88, 47.42], [-11.34, -8.89, 47.41], [-7.05, -11.0, 45.99], [-7.05, -6.78, 46.02], [-4.8, -10.84, 44.74], [-4.81, -6.95, 44.75], [-9.27, -8.9, 43.08], [-4.8, -8.89, 43.12], [-11.73, -8.9, 41.58], [-6.83, -8.88, 41.57], [-11.53, -11.0, 40.15], [-2.56, -6.78, 40.17], [-4.8, -6.61, 38.9], [-4.81, -11.18, 38.9], [-4.79, -8.9, 37.24], [-9.28, -8.89, 37.27], [-7.24, -8.9, 35.73], [-11.32, -8.88, 35.72], [-7.05, -11.0, 34.3], [-7.05, -6.78, 34.33], [-4.8, -10.8, 33.05], [-4.86, -6.98, 32.86], [-9.4, -8.96, 31.33], [-4.91, -9.01, 31.25], [-11.76, -8.99, 29.72], [-7.0, -9.24, 29.63], [-3.33, -6.58, 29.06], [-2.56, -2.54, 50.62], [-9.1, -10.78, 50.61], [-4.98, -2.78, 50.61], [-4.8, -0.43, 49.02], [-0.31, -0.44, 48.94], [-7.23, -0.43, 47.42], [-2.37, -0.44, 47.41], [-7.05, -2.54, 45.99], [-11.53, -11.01, 46.02], [-4.8, -2.38, 44.74], [-9.3, -11.18, 44.75], [-0.3, -0.44, 43.08], [-4.8, -0.43, 43.12], [-2.76, -0.44, 41.58], [-6.83, -0.43, 41.57], [-2.56, -2.54, 40.15], [-7.05, -11.01, 40.17], [-9.28, -10.84, 38.9], [-4.81, -2.72, 38.9], [-4.79, -0.44, 37.24], [-0.31, -0.43, 37.27], [-7.24, -0.44, 35.73], [-2.35, -0.43, 35.72], [-7.05, -2.54, 34.3], [-11.53, -11.01, 34.33], [-4.81, -2.44, 33.15], [-9.26, -11.15, 33.11], [-8.85, -0.44, 31.5], [-4.58, -0.48, 31.61], [-2.5, -0.57, 30.22], [-6.45, -0.09, 29.98], [-8.49, -11.45, 29.03]], "relaxed_positions_A": [[-8.97, -1.71, 7.08], [-8.97, -4.63, 7.08], [-6.73, -3.17, 6.98], [-6.73, -4.73, 9.23], [-6.73, -1.61, 9.23], [-8.97, -6.34, 9.2], [-8.97, -1.59, 11.5], [-8.97, -4.76, 11.5], [-6.73, -3.17, 11.5], [-6.73, -4.76, 13.74], [-6.73, -1.59, 13.74], [-8.97, -6.34, 13.74], [-8.97, -1.59, 15.98], [-8.97, -4.76, 15.98], [-6.73, -3.17, 15.98], [-6.73, -4.76, 18.22], [-6.73, -1.59, 18.22], [-8.97, -6.34, 18.22], [-8.97, -1.59, 20.47], [-8.97, -4.76, 20.47], [-6.73, -3.17, 20.47], [-6.72, -4.75, 22.73], [-6.73, -1.59, 22.73], [-8.97, -6.34, 22.68], [-8.98, -1.59, 25.01], [-8.99, -4.8, 24.96], [-6.72, -3.15, 25.02], [-6.86, -4.87, 27.2], [-6.61, -1.44, 27.12], [-9.02, -6.44, 27.12], [-4.48, -1.71, 7.08], [-4.48, -4.63, 7.08], [-2.24, -3.17, 6.98], [-2.24, -4.73, 9.23], [-2.24, -1.61, 9.23], [-4.48, -6.34, 9.2], [-4.48, -1.59, 11.5], [-4.48, -4.76, 11.5], [-2.24, -3.17, 11.5], [-2.24, -4.76, 13.74], [-2.24, -1.59, 13.74], [-4.48, -6.34, 13.74], [-4.48, -1.59, 15.98], [-4.48, -4.76, 15.98], [-2.24, -3.17, 15.98], [-2.24, -4.76, 18.22], [-2.24, -1.59, 18.22], [-4.48, -6.34, 18.22], [-4.48, -1.59, 20.47], [-4.48, -4.76, 20.47], [-2.24, -3.17, 20.47], [-2.25, -4.75, 22.73], [-2.23, -1.58, 22.72], [-4.49, -6.32, 22.69], [-4.43, -1.54, 24.94], [-4.48, -4.72, 24.98], [-2.24, -3.14, 25.06], [-2.21, -4.87, 27.18], [-2.28, -1.5, 27.36], [-4.58, -6.3, 27.1], [-8.97, -8.06, 7.08], [-8.97, -10.97, 7.08], [-6.73, -9.51, 6.98], [-6.73, -11.07, 9.23], [-6.73, -7.95, 9.23], [-8.97, -12.68, 9.2], [-8.97, -7.93, 11.5], [-8.97, -11.1, 11.5], [-6.73, -9.51, 11.5], [-6.73, -11.1, 13.74], [-6.73, -7.93, 13.74], [-4.48, 0.0, 13.74], [-8.97, -7.93, 15.98], [-8.97, -11.1, 15.98], [-6.73, -9.51, 15.98], [-6.73, -11.1, 18.22], [-6.73, -7.93, 18.22], [-8.97, -12.68, 18.22], [-8.97, -7.93, 20.47], [-8.97, -11.1, 20.47], [-6.73, -9.51, 20.47], [-6.71, -11.12, 22.7], [-6.72, -7.92, 22.7], [-4.48, -0.01, 22.68], [-8.97, -7.94, 24.92], [-8.97, -11.06, 24.89], [-6.7, -9.53, 24.95], [-6.62, -11.1, 27.15], [-6.76, -7.84, 27.15], [-8.92, -12.55, 27.07], [-4.48, -8.06, 7.08], [-4.48, -10.97, 7.08], [-11.21, -9.51, 6.98], [-11.21, -11.07, 9.23], [-11.21, -7.95, 9.23], [-13.45, -12.68, 9.2], [-4.48, -7.93, 11.5], [-4.48, -11.1, 11.5], [-11.21, -9.51, 11.5], [-11.21, -11.1, 13.74], [-11.21, -7.93, 13.74], [0.0, 0.0, 13.74], [-4.48, -7.93, 15.98], [-4.48, -11.1, 15.98], [-11.21, -9.51, 15.98], [-11.21, -11.1, 18.22], [-11.21, -7.93, 18.22], [-4.48, -12.68, 18.22], [-4.48, -7.93, 20.47], [-4.48, -11.1, 20.47], [-11.21, -9.51, 20.47], [-11.22, -11.12, 22.7], [-11.23, -7.91, 22.71], [-8.97, -0.02, 22.7], [-4.52, -7.92, 24.92], [-4.46, -11.15, 24.93], [-11.25, -9.56, 24.97], [-11.2, -11.05, 27.32], [-11.25, -7.82, 26.99], [-8.94, -0.01, 27.27], [-7.04, -6.77, 50.67], [-9.1, -2.33, 50.67], [-9.46, -7.01, 50.66], [-9.28, -4.67, 49.08], [-4.8, -4.67, 48.99], [-2.74, -4.66, 47.48], [-6.85, -4.67, 47.47], [-2.56, -6.78, 46.05], [-2.56, -2.55, 46.07], [-9.28, -6.61, 44.8], [-9.3, -2.73, 44.8], [-4.79, -4.67, 43.14], [-9.28, -4.67, 43.17], [-7.24, -4.67, 41.63], [-2.35, -4.66, 41.62], [-7.05, -6.78, 40.2], [-7.05, -2.55, 40.23], [-9.28, -2.39, 38.96], [-9.3, -6.95, 38.96], [-9.27, -4.67, 37.29], [-4.8, -4.67, 37.33], [-2.76, -4.67, 35.79], [-6.83, -4.66, 35.78], [-2.56, -6.78, 34.36], [-2.56, -2.55, 34.38], [-9.28, -6.62, 33.0], [-9.29, -2.74, 33.2], [-5.17, -4.61, 31.44], [-9.41, -4.58, 31.45], [-7.49, -3.93, 29.86], [-2.54, -4.41, 30.04], [-8.54, -1.65, 28.99], [-11.53, -11.0, 50.67], [-4.62, -6.56, 50.67], [-4.98, -11.24, 50.66], [-4.8, -8.89, 49.08], [-9.28, -8.9, 48.99], [-7.23, -8.89, 47.48], [-11.34, -8.9, 47.47], [-7.05, -11.0, 46.05], [-7.05, -6.78, 46.07], [-4.8, -10.84, 44.8], [-4.81, -6.95, 44.8], [-9.27, -8.9, 43.14], [-4.8, -8.9, 43.17], [-11.73, -8.9, 41.63], [-6.83, -8.89, 41.62], [-11.53, -11.0, 40.2], [-2.56, -6.78, 40.23], [-4.8, -6.61, 38.96], [-4.81, -11.18, 38.96], [-4.79, -8.9, 37.29], [-9.28, -8.9, 37.33], [-7.24, -8.9, 35.79], [-11.32, -8.89, 35.78], [-7.05, -11.0, 34.36], [-7.05, -6.78, 34.38], [-4.8, -10.82, 33.14], [-4.87, -6.98, 32.94], [-9.47, -8.97, 31.42], [-4.94, -9.02, 31.33], [-11.81, -8.96, 29.8], [-7.03, -9.11, 29.72], [-3.35, -6.58, 29.09], [-2.56, -2.55, 50.67], [-9.1, -10.79, 50.67], [-4.98, -2.78, 50.66], [-4.8, -0.44, 49.08], [-0.31, -0.45, 48.99], [-7.23, -0.43, 47.48], [-2.37, -0.44, 47.47], [-7.05, -2.55, 46.05], [-11.53, -11.01, 46.07], [-4.8, -2.39, 44.8], [-9.3, -11.18, 44.8], [-0.3, -0.44, 43.14], [-4.8, -0.44, 43.17], [-2.76, -0.44, 41.63], [-6.83, -0.43, 41.62], [-2.56, -2.55, 40.2], [-7.05, -11.01, 40.23], [-9.28, -10.84, 38.96], [-4.81, -2.73, 38.96], [-4.79, -0.44, 37.29], [-0.31, -0.44, 37.33], [-7.24, -0.44, 35.79], [-2.35, -0.43, 35.78], [-7.05, -2.55, 34.36], [-11.53, -11.01, 34.38], [-4.81, -2.42, 33.22], [-9.26, -11.17, 33.18], [-8.79, -0.45, 31.55], [-4.56, -0.49, 31.62], [-2.45, -0.55, 30.25], [-6.45, -0.14, 29.95], [-8.35, -11.36, 29.09]], "largest_force_eV_per_A": 0.042}, "notes_on_the_results": {"known_limit": "Our DFT code often warns that a k-mesh, which is shifted off Γ, lacks the crystal's symmetry. For 107 bulk crystals with that warning, the HSE06 gaps were within 0.1 eV of VASP's. Its effect on the slabs is untested. ", "warnings": ["Cu₂HgSiTe₄'s bare levels, and so the dipole, are those of its partly filled plane, and may be far from a real surface's. So may the line-up, where the crystals hardly bond.", "In r²SCAN's narrower gaps the two crystals' bands overlap, so charge that passes between them may make the offsets too small.", "The joined cell has rearranged, moving an atom of Cu in Cu₂HgSiTe₄ by 1.8 Å, and another search could end elsewhere.", "Alone, the slab of Cu₂HgSiTe₄ has rearranged, moving an atom of Cu by 2.5 Å. Its bare levels are that slab's, and the work is measured against it."]}, "run_times": ["structure search with the learned potential PET-MAD and D3 (216 atoms): 365 s on 16 vCPUs (AMD EPYC).", "r²SCAN+rVV10 potentials and edges of a bulk crystal in our DFT code, 2 runs (3 to 8 atoms): 4 to 10 s each on 16 vCPUs (AMD EPYC).", "HSE06 band edges of a bulk crystal in our DFT code, 2 runs (3 to 8 atoms): 9 to 24 s each on 16 vCPUs (AMD EPYC).", "r²SCAN+rVV10 relaxation of a slab in our DFT code, 3 runs (96 to 216 atoms): 58 to 807 s each on 16 vCPUs (AMD EPYC).", "r²SCAN+rVV10 single point of a slab in our DFT code, 3 runs (96 to 216 atoms): 94 to 515 s each on 16 vCPUs (AMD EPYC)."]}